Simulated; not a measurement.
{"material": "Fm-3m LiCl(100) on Pnma Ba₃GeO(010)", "family": "junctions of semiconductors and insulators", "design": {"substrate": "Ba3GeO", "film": "LiCl", "fit": 1}, "method": "One abrupt interface between two stoichiometric slabs in vacuum, at 0 K, with the film strained to the substrate. Indices are on the axes of each space group's standard setting. Each crystal was relaxed beforehand in r²SCAN+rVV10 in VASP. The learned potential PET-MAD ranked its faces and endings, and with D3 chose the arrangement, and but for magnetic metals and some other magnets set the film's thinning and inner displacements and each slab's far face, which DFT holds as they are. r²SCAN+rVV10 in our DFT code (PAW, 480 eV, dipole correction) relaxed up to 6 Å on each side of the interface, and the same atoms of each slab alone, for up to three pairs of endings. The values are those of the pair with the highest work of separation less the cost of its two cuts, which is the potential's less what the bare slabs gain in DFT. Band edges are those of the unstrained bulk crystals in HSE06, plus any spin–orbit shift from r²SCAN in VASP, lined up by the atoms' potentials in each slab's middle, and followed to the interface along any field there.", "check_against_measurements": {"summary": "The valence offsets were compared with published measurements on 103 pairs, whatever face was measured, and the conduction offsets on 40, many of them derived from measured gaps. They were 0.91 and 0.93 eV off (root mean square). Half of the valence offsets were within 0.38 eV, but 19 missed by over 1 eV, and the worst by 3.9 eV. Sorted afterwards, those with a face that is said to be made neutral by a partly filled plane, or with a warning of a field, did no better than predicting no change, and those with a gap of over 6 eV were about 1.2 eV off. The work and the dipole are unchecked. About a fifth of the library was added after this comparison: most of its magnets, ordered alloys and semimetals, every crystal of over 24 atoms, and those with Pr, Nd or a noble gas.", "properties": {"valence offset": {"bar": "missed, with a mean error in a change of 0.92 eV, against a bar of 0.35 and 1.76 for predicting no change", "least_change_taken_as_resolved": "0.95 eV"}, "conduction offset": {"bar": "missed, with a mean error in a change of 0.70 eV, against a bar of 0.35 and 1.42 for predicting no change", "least_change_taken_as_resolved": "0.95 eV"}}}, "known_limit": "Our DFT code often warns that a k-mesh, which is shifted off Γ, lacks the crystal's symmetry. For 107 bulk crystals with that warning, the HSE06 gaps were within 0.1 eV of VASP's. Its effect on the slabs is untested.", "warnings": ["Nothing tests how far the two crystals would react in time, or whether this interface could be grown. Other faces, endings or oxygen contents can give very different values."], "caution": "Some of these results are doubtful; see the notes after them.", "substrate": {"formula": "Ba3GeO", "space_group": "Pnma", "lattice_lengths_A": [7.586, 10.701, 7.507], "face": "(010)", "cells_in_the_ending": 1, "outer_planes_before_relaxing": "O, Ba₂ at 0.4 Å, Ba₂Ge₂ at 2.7 Å (the cut goes through a plane of O₂, and leaves it partly filled, with O)", "on_the_relaxed_bare_face": "each element's outermost atom lies at a depth of 0.0 Å for Ba, 0.2 Å for O and 2.4 Å for Ge", "hse06_gap_eV": 0.58, "r2scan_rvv10_gap_without_spin_orbit_coupling_eV": 0.47, "spin_orbit_coupling_included": true, "bare_ionisation_energy_eV": 2.11, "bare_electron_affinity_eV": 1.53}, "film": {"formula": "LiCl", "space_group": "Fm-3m", "lattice_lengths_A": [5.083, 5.083, 5.083], "face": "(100)", "cells_in_the_ending": 1, "outer_planes_before_relaxing": "LiCl, LiCl at 2.5 Å", "on_the_relaxed_bare_face": "each element's outermost atom lies at a depth of 0.0 Å for Cl and 0.2 Å for Li", "note": "The lattice lengths are the unstrained crystal's, and the bare levels the strained film's.", "hse06_gap_eV": 7.89, "r2scan_rvv10_gap_without_spin_orbit_coupling_eV": 7.33, "spin_orbit_coupling_included": false, "bare_ionisation_energy_eV": 7.87, "bare_electron_affinity_eV": -0.02}, "fit": "9 cells of LiCl(100) on 2 of Ba₃GeO(010), with [01-1] along [101], in 113.9 Å² and 244 atoms; the film is strained by −0.5% and −1.5% in the plane and +0.9% along its normal", "values": {"valence_offset_eV": -6.49, "conduction_offset_eV": 0.82, "work_of_separation_J_per_m2": 0.34, "shortest_distance_across_A": 1.77, "interface_dipole_eV": -0.73, "alignment": "straddling (type I), with the lower conduction edge in Ba₃GeO and the higher valence edge in Ba₃GeO"}, "standard_errors": {}, "definitions": {"valence_offset_eV": "The film's valence edge less the substrate's.", "conduction_offset_eV": "The film's conduction edge less the substrate's.", "work_of_separation_J_per_m2": "The energy to part the interface into two relaxed slabs, with the film still strained.", "shortest_distance_across_A": "The shortest distance between an atom of the substrate and one of the film.", "interface_dipole_eV": "How far joining raises the film's levels against the substrate's, from where a common vacuum level puts them."}, "search": ["the learned potential PET-MAD, with D3's dispersion, relaxed 32 placings, and has a work of separation of 0.68 J/m² for this one", "Ba₃GeO ends, before relaxing and in one cell of its face, in O, Ba₂ at 0.4 Å, Ba₂Ge₂ at 2.7 Å (the cut goes through a plane of O₂, and leaves it partly filled, with O)", "LiCl ends, before relaxing and in one cell of its face, in LiCl, LiCl at 2.5 Å"], "other_endings": [], "bonding": "shortest distance across 1.77 Å (Li–O, the film's atom first); contacts within 1.17 times their covalent radii and 0.7 Å of both atoms' shortest: Li–O 0.9 per nm² at 1.77 Å, Li–Ba 3.5 per nm² at 3.36–3.75 Å, Cl–Ba 3.5 per nm² at 3.44–3.56 Å", "structure": {"cell_A": [[7.507, 7.586, 0.0], [-7.507, 7.586, 0.0], [0.0, 0.0, 60.48]], "symbols": "O Ba Ba Ba Ba Ge Ge Ba Ba O O Ba Ba Ba Ba Ge Ge Ba Ba O O Ba Ba Ba Ba Ge Ge Ba Ba O O Ba Ba Ba Ba Ge Ge Ba Ba O O Ba Ba Ba Ba Ge Ge Ba Ba O O Ba Ba Ba Ba Ge Ge Ba Ba O O Ba Ba Ba Ba Ge Ge Ba Ba O O Ba Ba Ba Ba Ge Ge Ba Ba O O Ba Ba Ba Ba Ge Ge Ba Ba O O Ba Ba Ba Ba Ge Ge Ba Ba O Li Cl Li Cl Li Cl Li Cl Li Cl Li Cl Li Cl Li Cl Li Cl Li Cl Li Cl Li Cl Li Cl Li Cl Li Cl Li Cl Li Cl Li Cl Li Cl Li Cl Li Cl Li Cl Li Cl Li Cl Li Cl Li Cl Li Cl Li Cl Li Cl Li Cl Li Cl Li Cl Li Cl Li Cl Li Cl Li Cl Li Cl Li Cl Li Cl Li Cl Li Cl Li Cl Li Cl Li Cl Li Cl Li Cl Li Cl Li Cl Li Cl Li Cl Li Cl Li Cl Li Cl Li Cl Li Cl Li Cl Li Cl Li Cl Li Cl Li Cl Li Cl Li Cl Li Cl Li Cl Li Cl Li Cl Li Cl Li Cl Li Cl Li Cl Li Cl Li Cl", "substrate_atoms": 100, "positions_from_the_learned_potential_A": [[-3.36, 11.27, 6.61], [-1.81, 12.97, 6.78], [-2.31, 9.26, 6.68], [-6.84, 7.73, 8.93], [2.91, 3.92, 8.75], [-0.3, 11.01, 8.91], [3.86, 7.31, 9.01], [-2.17, 9.23, 11.17], [-1.66, 12.98, 11.14], [-7.45, 7.57, 11.5], [3.68, 3.78, 11.59], [2.14, 5.96, 11.99], [1.61, 2.16, 11.99], [6.97, 7.48, 14.26], [-3.21, 11.27, 14.26], [0.07, 4.03, 14.26], [-3.82, 7.82, 14.26], [1.61, 2.16, 16.53], [2.14, 5.96, 16.53], [3.75, 3.79, 16.93], [0.0, 0.0, 16.93], [-1.61, 13.01, 17.34], [-2.14, 9.22, 17.34], [-6.97, 7.69, 19.61], [3.21, 3.9, 19.61], [-0.07, 11.14, 19.61], [3.82, 7.35, 19.61], [-2.14, 9.22, 21.88], [-1.61, 13.01, 21.88], [0.0, 0.0, 22.29], [3.75, 3.79, 22.29], [2.14, 5.96, 22.69], [1.61, 2.16, 22.69], [6.97, 7.48, 24.96], [-3.21, 11.27, 24.96], [0.07, 4.03, 24.96], [-3.82, 7.82, 24.96], [1.61, 2.16, 27.23], [2.14, 5.96, 27.23], [-3.72, 11.37, 27.57], [-0.03, 0.03, 27.71], [-1.59, 12.94, 28.13], [-2.15, 9.27, 28.03], [-7.09, 7.96, 30.35], [3.11, 3.84, 30.48], [-0.11, 10.82, 30.34], [3.88, 7.16, 30.19], [-2.5, 8.89, 32.63], [-1.62, 12.76, 32.6], [-3.37, 11.13, 32.83], [-3.36, 3.68, 6.61], [-1.81, 5.38, 6.78], [5.2, 9.26, 6.68], [0.66, 7.73, 8.93], [2.91, 11.51, 8.75], [-0.3, 3.42, 8.91], [-3.65, 7.31, 9.01], [5.33, 9.23, 11.17], [-1.66, 5.4, 11.14], [0.06, 7.57, 11.5], [3.68, 11.37, 11.59], [-5.36, 5.96, 11.99], [1.61, 9.75, 11.99], [-0.54, 7.48, 14.26], [-3.21, 3.69, 14.26], [0.07, 11.61, 14.26], [3.68, 7.82, 14.26], [1.61, 9.75, 16.53], [-5.36, 5.96, 16.53], [3.75, 11.38, 16.93], [-0.0, 7.59, 16.93], [-1.61, 5.42, 17.34], [5.36, 9.22, 17.34], [0.54, 7.69, 19.61], [3.21, 11.48, 19.61], [-0.07, 3.56, 19.61], [-3.68, 7.35, 19.61], [5.36, 9.22, 21.88], [-1.61, 5.42, 21.88], [-0.0, 7.59, 22.29], [3.75, 11.38, 22.29], [-5.36, 5.96, 22.69], [1.61, 9.75, 22.69], [-0.54, 7.48, 24.96], [-3.21, 3.69, 24.96], [0.07, 11.61, 24.96], [3.68, 7.82, 24.96], [1.61, 9.75, 27.23], [-5.36, 5.96, 27.23], [3.69, 11.39, 27.58], [0.04, 7.56, 27.63], [-1.72, 5.46, 27.93], [5.28, 9.24, 28.1], [0.53, 7.48, 30.19], [3.06, 11.8, 30.48], [-0.03, 3.69, 29.89], [-3.89, 7.47, 30.04], [3.25, 8.83, 32.92], [-1.25, 4.2, 32.82], [4.16, 10.9, 32.46], [-1.3, 11.65, 53.69], [3.7, 4.06, 53.87], [3.71, 4.06, 51.31], [-1.3, 11.64, 51.25], [-1.3, 11.65, 48.71], [3.7, 4.06, 48.71], [3.7, 4.06, 46.15], [-1.3, 11.65, 46.15], [-1.3, 11.65, 43.58], [3.7, 4.06, 43.58], [3.7, 4.06, 41.02], [-1.3, 11.65, 41.02], [-1.36, 11.63, 38.58], [3.7, 4.06, 38.34], [3.44, 3.83, 34.5], [-1.13, 11.54, 35.58], [-6.31, 6.59, 53.69], [6.21, 6.59, 53.87], [6.21, 6.59, 51.31], [-6.31, 6.59, 51.25], [-6.31, 6.59, 48.71], [6.2, 6.59, 48.71], [6.2, 6.59, 46.15], [-6.31, 6.59, 46.15], [-6.31, 6.59, 43.58], [6.2, 6.59, 43.58], [6.2, 6.59, 41.02], [-6.31, 6.59, 41.02], [-6.32, 6.6, 38.61], [6.18, 6.59, 38.34], [6.13, 6.5, 36.02], [-6.42, 6.63, 35.49], [-3.8, 9.12, 53.69], [1.2, 1.53, 53.87], [1.21, 1.54, 51.31], [-3.81, 9.11, 51.25], [-3.81, 9.12, 48.71], [1.2, 1.53, 48.71], [1.2, 1.53, 46.15], [-3.81, 9.12, 46.15], [-3.81, 9.12, 43.58], [1.2, 1.53, 43.58], [1.2, 1.53, 41.02], [-3.81, 9.12, 41.02], [-3.82, 9.2, 38.55], [1.15, 1.53, 38.3], [1.16, 1.49, 35.91], [-3.86, 9.08, 35.61], [1.2, 9.12, 53.69], [-1.3, 9.12, 53.87], [-1.3, 9.12, 51.31], [1.2, 9.11, 51.25], [1.2, 9.12, 48.71], [-1.3, 9.12, 48.71], [-1.3, 9.12, 46.15], [1.2, 9.12, 46.15], [1.2, 9.12, 43.58], [-1.3, 9.12, 43.58], [-1.3, 9.12, 41.02], [1.2, 9.12, 41.02], [1.22, 9.12, 38.6], [-1.27, 9.08, 38.35], [-1.19, 9.14, 36.03], [1.4, 9.06, 35.62], [-3.8, 4.06, 53.69], [1.2, 11.64, 53.87], [1.21, 11.65, 51.31], [-3.81, 4.06, 51.25], [-3.81, 4.06, 48.71], [1.2, 11.65, 48.71], [1.2, 11.65, 46.15], [-3.81, 4.06, 46.15], [-3.81, 4.06, 43.58], [1.2, 11.65, 43.58], [1.2, 11.65, 41.02], [-3.81, 4.06, 41.02], [-3.82, 4.13, 38.57], [1.19, 11.66, 38.38], [1.24, 11.78, 36.0], [-3.77, 4.2, 35.86], [-1.3, 6.59, 53.69], [-3.8, 6.59, 53.87], [-3.8, 6.59, 51.31], [-1.3, 6.59, 51.25], [-1.3, 6.59, 48.71], [-3.81, 6.59, 48.71], [-3.81, 6.59, 46.15], [-1.3, 6.59, 46.15], [-1.3, 6.59, 43.58], [-3.81, 6.59, 43.58], [-3.81, 6.59, 41.02], [-1.3, 6.59, 41.02], [-1.29, 6.61, 38.68], [-3.8, 6.65, 38.36], [-3.88, 6.67, 35.97], [-1.3, 6.75, 35.13], [3.7, 6.59, 53.69], [1.2, 6.59, 53.87], [1.21, 6.59, 51.31], [3.7, 6.59, 51.25], [3.7, 6.59, 48.71], [1.2, 6.59, 48.71], [1.2, 6.59, 46.15], [3.7, 6.59, 46.15], [3.7, 6.59, 43.58], [1.2, 6.59, 43.58], [1.2, 6.59, 41.02], [3.7, 6.59, 41.02], [3.69, 6.48, 38.66], [1.21, 6.56, 38.25], [1.35, 6.5, 35.87], [3.78, 6.4, 35.14], [-1.3, 1.53, 53.69], [3.7, 9.12, 53.87], [3.71, 9.12, 51.31], [-1.3, 1.53, 51.25], [-1.3, 1.53, 48.71], [3.7, 9.12, 48.71], [3.7, 9.12, 46.15], [-1.3, 1.53, 46.15], [-1.3, 1.53, 43.58], [3.7, 9.12, 43.58], [3.7, 9.12, 41.02], [-1.3, 1.53, 41.02], [-1.3, 1.52, 38.67], [3.73, 9.08, 38.44], [3.73, 9.43, 36.2], [-1.49, 1.56, 35.44], [1.2, 4.06, 53.69], [-1.3, 4.06, 53.87], [-1.3, 4.06, 51.31], [1.2, 4.06, 51.25], [1.2, 4.06, 48.71], [-1.3, 4.06, 48.71], [-1.3, 4.06, 46.15], [1.2, 4.06, 46.15], [1.2, 4.06, 43.58], [-1.3, 4.06, 43.58], [-1.3, 4.06, 41.02], [1.2, 4.06, 41.02], [1.29, 4.05, 38.63], [-1.27, 4.09, 38.42], [-1.33, 3.93, 36.15], [1.0, 4.02, 35.36]], "relaxed_positions_A": [[-3.36, 11.27, 6.61], [-1.81, 12.97, 6.78], [-2.31, 9.26, 6.68], [-6.84, 7.73, 8.93], [2.91, 3.92, 8.75], [-0.3, 11.01, 8.91], [3.86, 7.31, 9.01], [-2.17, 9.23, 11.17], [-1.66, 12.98, 11.14], [-7.45, 7.57, 11.5], [3.68, 3.78, 11.59], [2.14, 5.96, 11.99], [1.61, 2.16, 11.99], [6.97, 7.48, 14.26], [-3.21, 11.27, 14.26], [0.07, 4.03, 14.26], [-3.82, 7.82, 14.26], [1.61, 2.16, 16.53], [2.14, 5.96, 16.53], [3.75, 3.79, 16.93], [0.0, 0.0, 16.93], [-1.61, 13.01, 17.34], [-2.14, 9.22, 17.34], [-6.97, 7.69, 19.61], [3.21, 3.9, 19.61], [-0.07, 11.14, 19.61], [3.82, 7.35, 19.61], [-2.14, 9.22, 21.88], [-1.61, 13.01, 21.88], [0.0, 0.0, 22.29], [3.75, 3.79, 22.29], [2.14, 5.96, 22.69], [1.61, 2.16, 22.69], [6.97, 7.48, 24.96], [-3.21, 11.27, 24.96], [0.07, 4.03, 24.96], [-3.82, 7.82, 24.96], [1.61, 2.16, 27.23], [2.14, 5.96, 27.23], [-3.73, 11.38, 27.61], [-0.01, 0.01, 27.77], [-1.58, 12.96, 28.14], [-2.15, 9.28, 28.0], [-7.06, 7.96, 30.33], [3.14, 3.84, 30.48], [-0.17, 10.8, 30.45], [3.89, 7.15, 30.27], [-2.37, 8.98, 32.58], [-1.62, 12.83, 32.56], [-3.35, 11.18, 32.91], [-3.36, 3.68, 6.61], [-1.81, 5.38, 6.78], [5.2, 9.26, 6.68], [0.66, 7.73, 8.93], [2.91, 11.51, 8.75], [-0.3, 3.42, 8.91], [-3.65, 7.31, 9.01], [5.33, 9.23, 11.17], [-1.66, 5.4, 11.14], [0.06, 7.57, 11.5], [3.68, 11.37, 11.59], [-5.36, 5.96, 11.99], [1.61, 9.75, 11.99], [-0.54, 7.48, 14.26], [-3.21, 3.69, 14.26], [0.07, 11.61, 14.26], [3.68, 7.82, 14.26], [1.61, 9.75, 16.53], [-5.36, 5.96, 16.53], [3.75, 11.38, 16.93], [0.0, 7.59, 16.93], [-1.61, 5.42, 17.34], [5.36, 9.22, 17.34], [0.54, 7.69, 19.61], [3.21, 11.48, 19.61], [-0.07, 3.56, 19.61], [-3.68, 7.35, 19.61], [5.36, 9.22, 21.88], [-1.61, 5.42, 21.88], [0.0, 7.59, 22.29], [3.75, 11.38, 22.29], [-5.36, 5.96, 22.69], [1.61, 9.75, 22.69], [-0.54, 7.48, 24.96], [-3.21, 3.69, 24.96], [0.07, 11.61, 24.96], [3.68, 7.82, 24.96], [1.61, 9.75, 27.23], [-5.36, 5.96, 27.23], [3.68, 11.39, 27.64], [0.03, 7.58, 27.64], [-1.74, 5.46, 27.93], [5.28, 9.25, 28.14], [0.48, 7.44, 30.14], [3.08, 11.77, 30.45], [-0.01, 3.68, 29.89], [-3.78, 7.45, 30.13], [3.09, 8.87, 32.87], [-1.27, 4.22, 32.72], [4.14, 10.88, 32.51], [-1.3, 11.65, 53.63], [3.7, 4.06, 53.81], [3.71, 4.07, 51.26], [-1.3, 11.65, 51.19], [-1.3, 11.65, 48.66], [3.7, 4.06, 48.66], [3.7, 4.06, 46.09], [-1.3, 11.65, 46.09], [-1.3, 11.65, 43.53], [3.7, 4.06, 43.53], [3.7, 4.06, 40.96], [-1.3, 11.65, 40.96], [-1.35, 11.65, 38.32], [3.7, 4.07, 38.42], [3.35, 3.77, 34.47], [-1.22, 11.66, 35.77], [-6.31, 6.59, 53.63], [6.21, 6.59, 53.81], [6.21, 6.6, 51.26], [-6.31, 6.59, 51.19], [-6.31, 6.59, 48.66], [6.2, 6.59, 48.66], [6.2, 6.59, 46.09], [-6.31, 6.59, 46.09], [-6.31, 6.59, 43.53], [6.2, 6.59, 43.53], [6.2, 6.59, 40.96], [-6.31, 6.59, 40.96], [-6.3, 6.59, 38.35], [6.19, 6.61, 38.42], [6.16, 6.58, 36.04], [-6.35, 6.61, 35.77], [-3.8, 9.12, 53.63], [1.2, 1.53, 53.81], [1.21, 1.54, 51.26], [-3.81, 9.12, 51.19], [-3.81, 9.12, 48.66], [1.2, 1.53, 48.66], [1.2, 1.53, 46.09], [-3.81, 9.12, 46.09], [-3.81, 9.12, 43.53], [1.2, 1.53, 43.53], [1.2, 1.53, 40.96], [-3.81, 9.12, 40.96], [-3.81, 9.19, 38.31], [1.19, 1.55, 38.37], [1.19, 1.51, 35.89], [-3.8, 9.08, 35.73], [1.2, 9.12, 53.63], [-1.3, 9.12, 53.81], [-1.3, 9.12, 51.26], [1.2, 9.12, 51.19], [1.2, 9.12, 48.66], [-1.3, 9.12, 48.66], [-1.3, 9.12, 46.09], [1.2, 9.12, 46.09], [1.2, 9.12, 43.53], [-1.3, 9.12, 43.53], [-1.3, 9.12, 40.96], [1.2, 9.12, 40.96], [1.21, 9.13, 38.39], [-1.29, 9.11, 38.41], [-1.27, 9.2, 36.03], [1.24, 9.11, 35.81], [-3.8, 4.06, 53.63], [1.2, 11.65, 53.81], [1.21, 11.65, 51.26], [-3.81, 4.06, 51.19], [-3.81, 4.06, 48.66], [1.2, 11.65, 48.66], [1.2, 11.65, 46.09], [-3.81, 4.06, 46.09], [-3.81, 4.06, 43.53], [1.2, 11.65, 43.53], [1.2, 11.65, 40.96], [-3.81, 4.06, 40.96], [-3.83, 4.11, 38.4], [1.19, 11.65, 38.42], [1.21, 11.68, 35.9], [-3.79, 4.08, 35.91], [-1.3, 6.59, 53.63], [-3.8, 6.59, 53.81], [-3.8, 6.6, 51.26], [-1.3, 6.59, 51.19], [-1.3, 6.59, 48.66], [-3.81, 6.59, 48.66], [-3.81, 6.59, 46.09], [-1.3, 6.59, 46.09], [-1.3, 6.59, 43.53], [-3.81, 6.59, 43.53], [-3.81, 6.59, 40.96], [-1.3, 6.59, 40.96], [-1.31, 6.61, 38.45], [-3.79, 6.62, 38.39], [-3.85, 6.59, 35.88], [-1.3, 6.63, 35.56], [3.7, 6.59, 53.63], [1.2, 6.59, 53.81], [1.21, 6.6, 51.26], [3.7, 6.59, 51.19], [3.7, 6.59, 48.66], [1.2, 6.59, 48.66], [1.2, 6.59, 46.09], [3.7, 6.59, 46.09], [3.7, 6.59, 43.53], [1.2, 6.59, 43.53], [1.2, 6.59, 40.96], [3.7, 6.59, 40.96], [3.69, 6.51, 38.37], [1.19, 6.57, 38.35], [1.24, 6.54, 35.91], [3.72, 6.69, 35.61], [-1.3, 1.54, 53.63], [3.7, 9.12, 53.81], [3.71, 9.12, 51.26], [-1.3, 1.53, 51.19], [-1.3, 1.53, 48.66], [3.7, 9.12, 48.66], [3.7, 9.12, 46.09], [-1.3, 1.53, 46.09], [-1.3, 1.53, 43.53], [3.7, 9.12, 43.53], [3.7, 9.12, 40.96], [-1.3, 1.53, 40.96], [-1.29, 1.53, 38.42], [3.71, 9.1, 38.47], [3.75, 9.18, 36.15], [-1.34, 1.57, 35.74], [1.2, 4.06, 53.63], [-1.3, 4.06, 53.81], [-1.3, 4.07, 51.26], [1.2, 4.06, 51.19], [1.2, 4.06, 48.66], [-1.3, 4.06, 48.66], [-1.3, 4.06, 46.09], [1.2, 4.06, 46.09], [1.2, 4.06, 43.53], [-1.3, 4.06, 43.53], [-1.3, 4.06, 40.96], [1.2, 4.06, 40.96], [1.28, 4.05, 38.37], [-1.28, 4.08, 38.45], [-1.34, 4.06, 36.12], [1.1, 4.05, 35.6]], "largest_force_eV_per_A": 0.074}, "notes_on_the_results": {"warnings": ["Alone, the slab of Ba₃GeO has states deep in its gap, as a face that isn't fully reconstructed does. Its bare levels, the dipole and the work may therefore be far from a real surface's, and so may the line-up where the crystals hardly bond.", "The joined cell has rearranged, moving an atom of Ba in Ba₃GeO by 2.3 Å and an atom of Li in LiCl by 1.4 Å, and another search could end elsewhere.", "Alone, the slab of Ba₃GeO has rearranged, moving an atom of Ba by 2.6 Å, much as in the joined cell. Its bare levels are that slab's, and the work is measured against it."]}, "run_times": ["structure search with the learned potential PET-MAD and D3 (244 atoms): 376 s on 16 vCPUs (AMD EPYC).", "r²SCAN+rVV10 potentials and edges of a bulk crystal in our DFT code, 2 runs (2 to 20 atoms): 7 to 20 s each on 16 vCPUs (AMD EPYC, Intel Xeon).", "HSE06 band edges of a bulk crystal in our DFT code (20 atoms): 7 s on 60 vCPUs (AMD EPYC).", "HSE06 band edges of a bulk crystal in our DFT code (2 atoms): 4 s on 16 vCPUs (AMD EPYC).", "r²SCAN+rVV10 relaxation of a slab in our DFT code, 3 runs (100 to 244 atoms): 445 to 5,794 s each on 16 vCPUs (AMD EPYC, Intel Xeon).", "r²SCAN+rVV10 single point of a slab in our DFT code, 2 runs (100 to 244 atoms): 1,072 to 1,620 s each on 16 vCPUs (Intel Xeon).", "r²SCAN+rVV10 relaxation of a slab in our DFT code (144 atoms): 85 s on 16 vCPUs (Intel Xeon).", "r²SCAN+rVV10 single point of a slab in our DFT code (144 atoms): 42 s on 16 vCPUs (Intel Xeon)."]}